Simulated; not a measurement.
{"series": "Single impacts of Ar on bare Ru(0001), along the normal, aimed at a point 0.1 Å from the highest Ru atom", "what_changes": "the impact's energy", "about": "These values are gathered from the members' own records, and the series may have further members that aren't given here. A pair of members is compared in the methods that have both. The methods disagree on it if two put it in opposite orders, each by more than any stated margin, and it's otherwise too close to tell if one is within that margin. Signs are counted likewise. A percentage is null where the mean size is within the margin. Agreement between methods doesn't show that they're right.", "quantities": [{"quantity": "the share of its energy that the projectile takes away, in %", "methods_and_checks": ["Each value is from one trajectory of a neutral atom into a slab at rest, by Born–Oppenheimer dynamics in VASP in the functional that is named. In r²SCAN this method passed our check against measured scattering and trapping of noble gases on Pt and W, which doesn't test damage or sputtering. The periodic cells are small, which can change what leaves and the damage. Such cells were tested against much larger ones with Ar, on a learned potential. Where either cell lost an atom off its top, both lost as many in about 70%. The counts of broken bonds differed by 28% of their mean. Bonds are judged by distance."], "members": [{"member": "15 eV", "note": "In r²SCAN: The Ar is reflected, and keeps 4.69 eV (31.2% of its energy). Nothing else leaves within 156 fs. No bond is left broken or new.", "r²SCAN": 31.2}, {"member": "25 eV", "note": "In r²SCAN: The Ar is reflected, and keeps 7.12 eV (28.5% of its energy). Nothing else leaves within 584 fs. No bond is left broken or new.", "r²SCAN": 28.5}, {"member": "35 eV", "note": "In r²SCAN: The Ar is reflected, and keeps 9.45 eV (27.0% of its energy). Nothing else leaves within 662 fs. Once relaxed, atoms of the slab that have moved by over 1 Å: 1 Ru (it began level with the host's top). The furthest move is 3.47 Å. Bonds between its remaining atoms that are broken: 7 Ru–Ru. New ones: 1 Ru–Ru (2.40 Å). Its own record lists a doubt.", "r²SCAN": 27.0}, {"member": "50 eV", "note": "In r²SCAN: The Ar is reflected, and keeps 12.86 eV (25.7% of its energy). Knocked off the top: Ru. Once relaxed, the slab's remaining atoms are within 0.1 Å of their places, and no bond between them is broken or new. Its own record lists a doubt.", "r²SCAN": 25.7}, {"member": "75 eV", "note": "In r²SCAN: The Ar is reflected, and keeps 18.42 eV (24.6% of its energy). Nothing else leaves within 564 fs. Once relaxed, atoms of the slab that have moved by over 1 Å: 3 Ru (the deepest began 2.0 Å beneath the host's top), of which 1 took a like atom's place. The furthest move is 3.93 Å. Bonds between its remaining atoms that are broken: 20 Ru–Ru. New ones: 7 Ru–Ru (2.37 to 3.09 Å). Its own record lists a doubt.", "r²SCAN": 24.6}]}, {"quantity": "the projectile's greatest depth beneath the host's highest atom, in Å", "methods_and_checks": ["Each value is from one trajectory of a neutral atom into a slab at rest, by Born–Oppenheimer dynamics in VASP in the functional that is named. In r²SCAN this method passed our check against measured scattering and trapping of noble gases on Pt and W, which doesn't test damage or sputtering."], "members": [{"member": "15 eV", "r²SCAN": -1.5}, {"member": "25 eV", "r²SCAN": -1.37}, {"member": "35 eV", "note": "Its own record lists a doubt.", "r²SCAN": -1.28}, {"member": "50 eV", "note": "Its own record lists a doubt.", "r²SCAN": -1.18}, {"member": "75 eV", "note": "Its own record lists a doubt.", "r²SCAN": -1.08}]}, {"quantity": "the greatest kinetic energy of any of the slab's atoms, in eV", "methods_and_checks": ["Each value is from one trajectory of a neutral atom into a slab at rest, by Born–Oppenheimer dynamics in VASP in the functional that is named. In r²SCAN this method passed our check against measured scattering and trapping of noble gases on Pt and W, which doesn't test damage or sputtering."], "members": [{"member": "15 eV", "r²SCAN": 8.18}, {"member": "25 eV", "r²SCAN": 14.89}, {"member": "35 eV", "note": "Its own record lists a doubt.", "r²SCAN": 22.12}, {"member": "50 eV", "note": "Its own record lists a doubt.", "r²SCAN": 33.23}, {"member": "75 eV", "note": "Its own record lists a doubt.", "r²SCAN": 51.92}]}, {"quantity": "the potential energy at the step with the greatest force on the projectile, in eV", "methods_and_checks": ["Single points in VASP on structures from one r²SCAN trajectory for each member, counted from the slab at rest and the projectile far away. All the methods share those structures, and what an impact leaves is partly chance, so their agreement doesn't make a jump between members a trend. No such energy has been checked against a measurement."], "members": [{"member": "15 eV", "r²SCAN": 11.46, "r²SCAN+rVV10": 11.24, "PBEsol": 10.82, "RPBE": 12.18}, {"member": "25 eV", "r²SCAN": 18.84, "r²SCAN+rVV10": 18.62, "PBEsol": 18.06, "RPBE": 19.59}, {"member": "35 eV", "note": "Its own record lists a doubt.", "r²SCAN": 25.88, "r²SCAN+rVV10": 25.66, "PBEsol": 25.0, "RPBE": 26.68}, {"member": "50 eV", "note": "Its own record lists a doubt.", "r²SCAN": 36.86, "r²SCAN+rVV10": 36.65, "PBEsol": 35.88, "RPBE": 37.68}, {"member": "75 eV", "note": "Its own record lists a doubt.", "r²SCAN": 55.27, "r²SCAN+rVV10": 55.07, "PBEsol": 54.17, "RPBE": 56.18}], "agreement": {"margin": 0.2, "all methods": {"on_each_member's_sign": {"agree": 5, "disagree": 0}, "on_each_pair's_order": {"agree": 10, "disagree": 0}}, "r²SCAN+rVV10 against r²SCAN": {"on_each_member's_sign": {"agree": 5, "disagree": 0}, "on_each_pair's_order": {"agree": 10, "disagree": 0}, "mean_difference": -0.214, "mean_absolute_difference_as_percent_of_the_mean_size": 0.7, "mean_absolute_difference_in_changes_between_members_as_percent_of_their_mean_size": 0.0}, "PBEsol against r²SCAN": {"on_each_member's_sign": {"agree": 5, "disagree": 0}, "on_each_pair's_order": {"agree": 10, "disagree": 0}, "mean_difference": -0.876, "mean_absolute_difference_as_percent_of_the_mean_size": 3.0, "mean_absolute_difference_in_changes_between_members_as_percent_of_their_mean_size": 1.1}, "RPBE against r²SCAN": {"on_each_member's_sign": {"agree": 5, "disagree": 0}, "on_each_pair's_order": {"agree": 10, "disagree": 0}, "mean_difference": 0.8, "mean_absolute_difference_as_percent_of_the_mean_size": 2.7, "mean_absolute_difference_in_changes_between_members_as_percent_of_their_mean_size": 0.4}}}, {"quantity": "the lasting energy of the relaxed slab and of all that left it, in eV", "methods_and_checks": ["Single points in VASP on structures from one r²SCAN trajectory for each member, counted from the slab at rest and the projectile far away. All the methods share those structures, and what an impact leaves is partly chance, so their agreement doesn't make a jump between members a trend. No such energy has been checked against a measurement. The periodic cells are small, which can change what leaves and the damage. Such cells were tested against much larger ones with Ar, on a learned potential. Where either cell lost an atom off its top, both lost as many in about 70%. The counts of broken bonds differed by 28% of their mean. Bonds are judged by distance."], "members": [{"member": "15 eV", "note": "No bond is left broken or new."}, {"member": "25 eV", "note": "No bond is left broken or new."}, {"member": "35 eV", "note": "One k-point couples the damage to its periodic images, so each method's value includes -0.57 eV, by which a shifted 2×2 mesh changes r²SCAN's on the same structures. Its own record lists a doubt.", "r²SCAN": 2.83, "r²SCAN+rVV10": 2.97, "PBEsol": 3.12, "RPBE": 2.55}, {"member": "50 eV", "note": "One k-point couples the damage to its periodic images, so each method's value includes -0.26 eV, by which a shifted 2×2 mesh changes r²SCAN's on the same structures. Its own record lists a doubt.", "r²SCAN": 7.92, "r²SCAN+rVV10": 8.36, "PBEsol": 9.53, "RPBE": 7.41}, {"member": "75 eV", "note": "One k-point couples the damage to its periodic images, so each method's value includes -0.51 eV, by which a shifted 2×2 mesh changes r²SCAN's on the same structures. Its own record lists a doubt.", "r²SCAN": 5.93, "r²SCAN+rVV10": 6.21, "PBEsol": 6.5, "RPBE": 5.43}], "agreement": {"margin": 0.3, "all methods": {"on_each_member's_sign": {"agree": 3, "disagree": 0}, "on_each_pair's_order": {"agree": 3, "disagree": 0}}, "r²SCAN+rVV10 against r²SCAN": {"on_each_member's_sign": {"agree": 3, "disagree": 0}, "on_each_pair's_order": {"agree": 3, "disagree": 0}, "mean_difference": 0.287, "mean_absolute_difference_as_percent_of_the_mean_size": 5.2, "mean_absolute_difference_in_changes_between_members_as_percent_of_their_mean_size": 5.9}, "PBEsol against r²SCAN": {"on_each_member's_sign": {"agree": 3, "disagree": 0}, "on_each_pair's_order": {"agree": 3, "disagree": 0}, "mean_difference": 0.823, "mean_absolute_difference_as_percent_of_the_mean_size": 14.8, "mean_absolute_difference_in_changes_between_members_as_percent_of_their_mean_size": 25.9}, "RPBE against r²SCAN": {"on_each_member's_sign": {"agree": 3, "disagree": 0}, "on_each_pair's_order": {"agree": 3, "disagree": 0}, "mean_difference": -0.43, "mean_absolute_difference_as_percent_of_the_mean_size": 7.7, "mean_absolute_difference_in_changes_between_members_as_percent_of_their_mean_size": 4.5}}}]}